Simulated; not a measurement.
{"formula": "Ba2Ti3Ru4O18", "space_group": "P2_1/c", "property": "effective masses", "method": {"name": "r²SCAN without spin–orbit coupling or phonons, as the bare bands' conductivity masses, averaged over each edge's carriers at 300 K", "program": "The DFT code and BoltzTraP2 26.3.1", "known_error": "We have no test on magnets or on bands as narrow as its holes', whose masses depend strongly on the functional, and whose real carriers often hop as small polarons."}, "notes": ["A carrier's mass is the harmonic mean over directions.", "The distance to the next band is the least at one k-point, among the states within 0.1 eV of the edge.", "The moments are held in their order, which a real crystal may have lost at 300 K. Another order, even of nearly the same energy, can halve or double a heavy mass.", "Values are capped at 50 mₑ. A heavier mass is only rough, and the interpolation's noise can make it far too light.", "The remaining notes are on the crystal's structure and ground state.", "r²SCAN can choose the wrong magnetic order, or give one to a crystal that really has none."], "caution": "Some of these results are doubtful; see the notes after them.", "values": {"electron_mass_mₑ": 1.8, "electron_masses_by_direction_mₑ": {"along c": 0.74, "along b": 2.9, "normal to the bc plane": "over 50"}, "electron_density_of_states_mass_mₑ": 2.8, "effective_density_of_conduction_states_at_300_K_per_cm3": 1.2e+20, "distance_to_the_next_conduction_band_of_its_spin_eV": 0.0, "hole_mass_mₑ": 9.1, "hole_masses_by_direction_mₑ": {"at 3° from c": 3.8, "along b": 28, "at 3° from the normal to the bc plane": 31}, "hole_density_of_states_mass_mₑ": 8.1, "effective_density_of_valence_states_at_300_K_per_cm3": 5.8e+20, "distance_to_the_next_valence_band_of_its_spin_eV": 0.0}, "structure": {"cell": {"a": 9.852, "b": 9.91, "c": 7.121, "beta": 110.77}, "sites": [["Ba", "4e", 0.1998, 0.0929, 0.6401], ["Ti", "2a", 0, 0, 0], ["Ti", "4e", 0.3807, 0.0126, 0.2705], ["Ru", "4e", 0.1121, 0.7494, 0.2319], ["Ru", "4e", 0.4883, 0.7427, 0.4915], ["O", "4e", 0.0224, 0.5887, 0.2643], ["O", "4e", 0.0699, 0.1636, 0.9206], ["O", "4e", 0.1064, 0.6733, 0.9725], ["O", "4e", 0.1932, 0.5701, 0.669], ["O", "4e", 0.3019, 0.6791, 0.3561], ["O", "4e", 0.3232, 0.1715, 0.3603], ["O", "4e", 0.4093, 0.0898, 0.0519], ["O", "4e", 0.4175, 0.5824, 0.0433], ["O", "4e", 0.4918, 0.6615, 0.7473]], "relaxed_in": "r²SCAN", "starting_structure": "a guess, made by putting other elements into another crystal's structure, and relaxing or resizing it with learned potentials"}, "ground_state": {"method": "r²SCAN", "program": "dft", "energy_above_hull_meV_per_atom": 0, "magnetic_order": "antiferromagnetic"}, "notes_on_the_results": {"notes": ["Electrons: 0.74 mₑ along c, 2.89 along b and 95 normal to the bc plane, with a harmonic mean of 1.76. Their density-of-states mass, with all bands and valleys, is 2.78 mₑ. At the edge's own wavevector, the next band of its spin lies 0.02 eV higher. Among the states within 0.1 eV of the edge, that vertical distance falls to zero.", "Two bands of one spin meet at the valence top, to within 5 meV.", "The gap of these bands, 0.62 eV, is well under HSE06's, 1.79, so their edges may be other states than the real ones, or have other shapes.", "The magnetic cell is twice as large as the crystal's primitive cell. That folds the bands, so the next band can be the same one, brought from another wavevector.", "The remaining notes are on the crystal's structure and ground state.", "Without a U, the gap in r²SCAN of a compound with moments on an open d shell can be several times too narrow.", "The ground state leaves out spin–orbit coupling, which is strong on Ru, and can change or remove the moments, and with them the order and any gap."]}, "run_times": {"this_property": ["r²SCAN single point with band energies, 10 runs (108 atoms, 36 k-points, spin-polarised): from 2.1 min (bands at 1 k-point) to 21 min (bands at 104 k-points) on 16 vCPUs (Intel Xeon), summing to 2.0 h.", "BoltzTraP2, band interpolation and Boltzmann transport (108 atoms, 48 bands, 187 irreducible k-points): 6 s on 4 vCPUs (Intel Xeon).", "Together these used 32 vCPU-hours."]}}